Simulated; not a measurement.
{"series": "Adsorption of the compounds SiX4 on GaN(0001), with OH on three in four of the top Ga atoms and H₂O on the rest", "what_changes": "the ligands", "about": "These values are gathered from the members' own records, and the series may have further members that aren't given here. A pair of members is compared in the methods that have both. The methods disagree on it if two put it in opposite orders, each by more than any stated margin, and it's otherwise too close to tell if one is within that margin. Signs are counted likewise. A percentage is null where the mean size is within the margin. Agreement between methods doesn't show that they're right.", "quantities": [{"quantity": "adsorption energy, in eV", "methods_and_checks": ["Plane-wave PAW DFT, with one adsorbate in a periodic slab's cell. A learned potential proposed the poses, r²SCAN+rVV10 relaxed the best, and the other functionals took its lowest structure, which they relaxed again on metals and left as it was elsewhere, so another form may be lower in them. Each value is for the lowest structure found in which the adsorbate stays whole, counted from the clean slab and the free adsorbate, and is negative for binding. A member that reacted in every start, or in effect in its lowest structure, is missing. Reactions weren't searched for and no barrier was calculated, so a member with no remark on a lower product may be only metastable too. Members can also differ in their cell, as each one's coverage shows, and unlike surfaces in their slab's thickness and in how fully they're ended."], "members": [{"member": "SiH4", "note": "1.0 per nm²; no bond to the surface; counted from a metastable form of the clean slab; the search also met a lower product of a reaction, at -0.76 eV in r²SCAN+rVV10; its class is unchecked against measurements", "r²SCAN+rVV10": -0.21, "rev-vdW-DF2": -0.18, "RPBE-D3": -0.19, "HSE06-D3": -0.24, "ωB97M-V": -0.23}, {"member": "SiF4", "note": "1.0 per nm²; Si bonded to the surface's O at 1.61 Å, hydrogen-bonded, with 3 O–H bonds of the slab opened; counted from a metastable form of the clean slab; its class is unchecked against measurements", "r²SCAN+rVV10": -1.06, "rev-vdW-DF2": -0.84, "RPBE-D3": -0.51, "HSE06-D3": -1.06, "ωB97M-V": -0.96}, {"member": "SiCl4", "note": "1.0 per nm²; Si bonded to the surface's O at 1.60 Å, hydrogen-bonded, with 1 Si–Cl bond much stretched, with 3 O–H bonds of the slab opened; counted from a metastable form of the clean slab; the search also met a lower product of a reaction, at -1.69 eV in r²SCAN+rVV10; its class is unchecked against measurements; its own record has a doubt", "r²SCAN+rVV10": -0.76, "rev-vdW-DF2": -0.61, "RPBE-D3": -0.23, "HSE06-D3": -0.93, "ωB97M-V": -0.56}, {"member": "SiMe4", "note": "1.0 per nm²; no bond to the surface; counted from a metastable form of the clean slab; its class is unchecked against measurements", "r²SCAN+rVV10": -0.38, "rev-vdW-DF2": -0.33, "RPBE-D3": -0.36, "HSE06-D3": -0.42, "ωB97M-V": -0.39}, {"member": "Si(OEt)4", "note": "1.0 per nm²; hydrogen-bonded; counted from a metastable form of the clean slab; its class is unchecked against measurements", "r²SCAN+rVV10": -1.08, "rev-vdW-DF2": -0.89, "RPBE-D3": -0.9, "HSE06-D3": -1.03, "ωB97M-V": -1.09}], "agreement": {"margin": 0.05, "all methods": {"on_each_member's_sign": {"agree": 5, "disagree": 0}, "on_each_pair's_order": {"agree": 7, "disagree": 1, "too_close_to_tell": 2}}, "rev-vdW-DF2 against r²SCAN+rVV10": {"on_each_member's_sign": {"agree": 5, "disagree": 0}, "on_each_pair's_order": {"agree": 9, "disagree": 0, "too_close_to_tell": 1}, "mean_difference": 0.128, "mean_absolute_difference_as_percent_of_the_mean_size": 18.3, "mean_absolute_difference_in_changes_between_members_as_percent_of_their_mean_size": 21.5}, "RPBE-D3 against r²SCAN+rVV10": {"on_each_member's_sign": {"agree": 5, "disagree": 0}, "on_each_pair's_order": {"agree": 7, "disagree": 1, "too_close_to_tell": 2}, "mean_difference": 0.26, "mean_absolute_difference_as_percent_of_the_mean_size": 37.2, "mean_absolute_difference_in_changes_between_members_as_percent_of_their_mean_size": 64.9}, "HSE06-D3 against r²SCAN+rVV10": {"on_each_member's_sign": {"agree": 5, "disagree": 0}, "on_each_pair's_order": {"agree": 9, "disagree": 0, "too_close_to_tell": 1}, "mean_difference": -0.038, "mean_absolute_difference_as_percent_of_the_mean_size": 8.3, "mean_absolute_difference_in_changes_between_members_as_percent_of_their_mean_size": 19.8}, "ωB97M-V against r²SCAN+rVV10": {"on_each_member's_sign": {"agree": 5, "disagree": 0}, "on_each_pair's_order": {"agree": 9, "disagree": 0, "too_close_to_tell": 1}, "mean_difference": 0.052, "mean_absolute_difference_as_percent_of_the_mean_size": 9.7, "mean_absolute_difference_in_changes_between_members_as_percent_of_their_mean_size": 22.7}}}]}